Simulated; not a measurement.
{"title": "Diffusion of Cu through Mo₂C, as an interstitial", "series": ["Cu in conducting carbides, between the sites", "Guests in Mo₂C, between the sites"], "method": "Plane-wave PAW DFT in our DFT code, in a neutral periodic cell of the ideal crystal, of fixed size, at 0 K, with no zero-point energy or spin–orbit coupling. The learned potential PET-OMat-S 1.0 proposed starting structures, and gives none of the values. r²SCAN relaxed them with quicker settings: a 2×2×2 k-mesh, a smearing of 0.2 eV, coarser grids, larger cores for a host's late metals, and plane waves that fade out around 390 eV. r²SCAN's energies are single points at those structures, on a 6×6×5 mesh (interpolated from a coarser one) with that cutoff at 450 eV and a search for lower electronic and magnetic states, and are extrapolated from a smearing of 0.1 eV to none. PBEsol, RPBE and optB86b-vdW gave single points on the coarse mesh, with spin only where r²SCAN has moments and with those structures stretched to each one's own lattice, and take r²SCAN's correction for the mesh. HSE06 did likewise at r²SCAN's lattice, for r²SCAN's lowest form and highest saddle alone, though a hybrid on so coarse a mesh is unreliable in a conductor.", "search": "The potential found 9 forms and tried 48 paths between them. r²SCAN then made 14 relaxations, screened the saddles that could matter by single points, and made 2 climbing-image elastic bands, from bent starts. No saddle's vibrations were calculated. The search lets the guest push out a host atom that stays near, but adds no other defect to the ideal crystal. This is diffusion through the perfect lattice, while in a real film grain boundaries are often much faster.", "definitions": "The migration barrier is the highest saddle of the lowest path found on which the guest can travel without end, over the defect's lowest form. The highest saddle over the guest's own element is the solution energy plus the barrier. The guest comes from face-centred cubic Cu. The host's formation energy takes its carbon from diamond. A relaxation volume is by how much the defect would swell the crystal at a fixed shape (which the bulk modulus also assumes), and directions are on the conventional cell's three axes.", "known_errors": "Interstitials' barriers in compounds haven't been checked against measurements. In tests, a final mesh 1.6 times as dense moved 9 barriers by 0.01 eV on average (0.4% of their size, and 0.03 eV at most), and 21 vacancies' formation energies by 0.03 eV on average (1.4% of their size, and 0.13 eV at most). Cells of twice the size moved 14 barriers by 0.09 eV on average (3.0% of their size, and 0.39 eV at most), and 12 vacancies' formation energies by 0.07 eV on average (2.3% of their size, and 0.29 eV at most). VASP in our DFT code's place moved 7 barriers by 0.01 eV on average (0.3% of their size, and 0.02 eV at most), and 4 vacancies' formation energies by 0.01 eV on average (0.3% of their size, and 0.02 eV at most). The search can miss a lower path or form. Of 53 routes that a test searched again, twice as hard and with other potentials, 4 ended with a saddle or a resting form over 0.1 eV lower, and 2 with one that much higher, by up to 23% of the barrier. ", "host": {"name": "Mo₂C", "structure": "anti-α-PbO₂ type", "space_group": "Pbcn (60)", "r²SCAN lattice constants, Å": [4.725, 6.052, 5.209], "r²SCAN bulk modulus, GPa": 308, "supercell": "144 sites, at least 12.05 Å from their images", "formation energy, eV per atom": {"r²SCAN": -0.17, "PBEsol": -0.2, "RPBE": -0.18, "optB86b-vdW": -0.19}, "r²SCAN mean Bader charges, e": {"Mo": 0.8, "C": -1.61}, "r²SCAN chemical potentials, in eV from the pure elements'": {"Mo-rich": {"Mo": 0.0, "C": -0.51}, "C-rich": {"Mo": -0.25, "C": 0.0}}}, "values": {"migration barrier, eV": {"r²SCAN": 1.58, "PBEsol": 1.61, "RPBE": 1.48, "optB86b-vdW": 1.53, "HSE06": 1.54}, "solution energy, eV": {"r²SCAN": 3.86, "PBEsol": 3.87, "RPBE": 3.94, "optB86b-vdW": 3.77}, "highest saddle over the guest's own element, eV": {"r²SCAN": 5.45, "PBEsol": 5.47, "RPBE": 5.42, "optB86b-vdW": 5.31}, "directions": "That barrier is for travel along [0 0 1] or any equivalent.", "migration barrier in all three dimensions, eV": {"r²SCAN": 2.14, "PBEsol": 2.32, "RPBE": 2.18, "optB86b-vdW": 2.27}, "agreement": "r²SCAN, PBEsol, RPBE and optB86b-vdW put the migration barrier from 1.48 to 1.61 eV, a spread of 8% of r²SCAN's value."}, "rates": {"about": "Each is log₁₀ of a rate in s⁻¹, as ν exp(−E/kT) with that functional's energy. ν is 3.5 THz, the frequency in a sine-shaped well of the limiting hop's r²SCAN height, length and mass. That leaves out the entropy and the number of equivalent hops, which can add two or more decades, and an error of 0.1 eV is 0.75 decades at 400 °C.", "one interstitial's passages over the highest saddle": {"100 °C": {"r²SCAN": -8.8, "PBEsol": -9.2, "RPBE": -7.5, "optB86b-vdW": -8.2}, "400 °C": {"r²SCAN": 0.7, "PBEsol": 0.5, "RPBE": 1.5, "optB86b-vdW": 1.1}, "800 °C": {"r²SCAN": 5.1, "PBEsol": 5.0, "RPBE": 5.6, "optB86b-vdW": 5.3}}}, "the lowest form, in r²SCAN": {"form": "The guest lies off the sites, 2.07 Å from the nearest.", "guest's nearest atoms' distances, Å": {"C": [2.3, 2.32, 2.94], "Mo": [2.34, 2.34, 2.37, 2.38, 2.38, 2.38]}, "guest's Bader charge, e": -0.37, "guest's Bader volume, Å³": 10.9, "guest's moment, μB": 0.0, "relaxation volume, Å³": 12.1, "atoms around the guest (x y z from it, Å)": "C -2.30 0.07 0.00; C 2.32 0.07 -0.01; Mo -1.32 0.01 -1.94; Mo 1.33 0.01 1.93; Mo -1.30 1.77 0.91; Mo -1.36 -1.67 1.01; Mo 1.31 1.76 -0.92; Mo 1.37 -1.66 -1.01; C 0.01 -2.94 0.00; C -0.02 -1.47 2.62; C 0.03 -1.47 -2.63; C 0.01 3.15 0.00"}, "the highest saddle, in r²SCAN": {"on a hop in which": "the guest moves 3.1 Å", "guest's nearest atoms' distances, Å": {"Mo": [2.18, 2.18, 2.58, 2.59, 2.6, 2.61], "C": [2.67, 2.71]}, "guest's Bader charge, e": -0.3, "guest's Bader volume, Å³": 11.6, "guest's moment, μB": 0.0, "relaxation volume, Å³": 13.7, "atoms around the guest (x y z from it, Å)": "Mo -1.71 -1.19 0.64; Mo 1.70 1.20 -0.66; Mo 1.19 -0.72 2.18; Mo -1.17 0.75 -2.19; Mo 1.24 -2.25 -0.41; Mo -1.21 2.28 0.39; C 0.04 -2.31 1.34; C -0.02 2.34 -1.36; C -2.42 0.73 1.32; C -2.42 -0.75 -1.31; C 2.43 -0.70 -1.34; C 2.43 0.78 1.29; Mo -1.20 0.75 2.99; Mo 1.21 -0.72 -3.01; Mo -1.23 -2.27 -2.20; Mo 1.24 2.30 2.17"}, "path": {"about": "Energies here are r²SCAN's with the quicker settings, over form A, which is the lowest with the final ones. These hops can be repeated without end, and each round advances the guest by 2.6 Å along [0 0 1] on average.", "forms": {"A": {"energy, eV": 0.0, "form": "The guest lies off the sites, 2.07 Å from the nearest."}}, "hops": [{"from": "A", "to": "A", "in which": "the guest moves 3.1 Å", "top, eV": 1.55}]}, "run_times": ["r²SCAN relaxation of the perfect supercell, in our DFT code (144 atoms): 133 s on 16 vCPUs (AMD EPYC).", "r²SCAN single points at the full cutoff, on the fine mesh with a search for lower electronic states, and on the coarse mesh, in our DFT code, 4 runs (144 to 145 atoms): 696 to 892 s each on 32 vCPUs (AMD EPYC, Intel Xeon).", "single points in PBEsol, RPBE, optB86b-vdW, in our DFT code, 2 runs (144 to 145 atoms): 395 to 954 s each on 8 vCPUs (AMD EPYC).", "relaxations of a reference crystal or molecule in each functional, in our DFT code, 8 runs (1 to 12 atoms): 5 to 66 s each on 8 vCPUs (AMD EPYC, Intel Xeon).", "a search for forms and paths with the learned potential PET-OMat-S 1.0, which only proposes structures (145 atoms): 1,553 s on 8 vCPUs (AMD EPYC).", "a stretch of the search for the lowest path, which is many r²SCAN relaxations and elastic bands, in our DFT code, 2 runs (145 atoms): 1,963 to 2,796 s each on 16 vCPUs (AMD EPYC).", "single points in HSE06, in our DFT code (145 atoms): 65 s on one H200."]}